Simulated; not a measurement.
{"property": "how strain changes a point defect's energies", "host": "α-Al2O3", "formula": "Al2O3", "defect": "P on a site of O", "symbol": "P_O", "method": "Plane-wave PAW DFT, in a supercell of 190 sites with one k-point away from Γ, Gaussian smearing of 0.01 eV and no symmetry, at 0 K and without vibrations, dispersion or spin–orbit coupling. Each charge starts from its own lowest site, structure and spin, which a search of many sites, rebonded shapes and random moves had found in r²SCAN and HSE06, without strain. HSE06 relaxed the atoms to 0.005 eV/Å without strain, and to 0.01 at each strain of the series. DD-r²SCAN and r²SCAN each moved the atoms again, without strain. Each method has its own lattice and elastic constants, and its cutoff's middle is 510 eV in HSE06, 570 eV in DD-r²SCAN and 570 eV in r²SCAN. DD-r²SCAN is a dielectric-dependent global hybrid on r²SCAN, whose 32.2% of exact exchange is the inverse of r²SCAN's optical permittivity. G₀W₀ gives only the slope of the host's gap, on r²SCAN's orbitals and lattice and among 4×4×4 k-points. Each relaxed cell was searched for lower electronic states, with an open shell's net spin held. A strained one starts from the unstrained structure and magnetic order, so another form may come lower under strain. Dipoles come from the stress less the perfect supercell's, averaged over the defect's own symmetry. Charged formation energies have Kumagai and Oba's correction, with r²SCAN's static permittivity and its slope in the strain. Their dipoles take the band edge's own slope, in place of the program's estimated offset.", "known_error": "Against measurements, and as a share of their mean size, HSE06 missed the volumes of 12 dopants in Si, Ge, GaAs and diamond by 20% on average, the pressure shifts of 16 levels in Si, Ge, GaAs and InP by 19%, and the traceless dipoles of 6 defects in Si and diamond by 26%, with every clear sign right. Most of those levels' shifts are largely the band's own. No other host was checked, and so no oxide or nitride.", "definitions": "Strain and stress are positive in tension. The conventional cell's a lies along x and its b in the plane of x and y, and tensors are listed as xx, yy, zz, yz, xz and xy. The elastic dipole is minus the formation energy's slope in the strain, with the atoms' chemical potentials fixed. The relaxation volume is that energy's slope in the pressure, where 1 Å³ is 6.24 meV/GPa. It's the crystal's change of volume at a fixed number of sites. An atom's listed neighbours are only its nearest, and may leave out bonds that are over about a tenth longer. A charged defect's values depend on where its electrons go, and have the Fermi level tied to the valence band's top unless they name the conduction band. Where a strain splits either edge, dipoles and slopes take its mean, while the series takes the highest valence state and the lowest conduction one. Under biaxial strain the crystal is a film on the named plane with a free face, and under uniaxial stress a bar along the named direction with free sides, both by linear elasticity. Slopes are for the printed orientation under each equivalent plane or direction. The series takes at each sign the one that lowers the energy most, as if the defect could turn. Each charge is oriented and turned by itself, so the difference of two charges' printed slopes needn't be a level's. The values hold only for the printed form and its copies under the host's symmetry. Any form on an unlike site or along an unlike bond wasn't strained, though it can lie close in energy and have slopes of the other sign.", "notes": ["By the search it can also take the charge +3, +4, +5 and +7, at which it wasn't strained.", "All the methods share a supercell and k-point that needn't have the host's symmetry. Where an unpaired electron has nearly equal orbitals to choose from, that can pick one or turn the dipole."], "host_crystal": {"space_group": "R-3c", "a_b_c_Å": {"HSE06": [4.753, 4.753, 12.98], "DD-r²SCAN": [4.719, 4.719, 12.89], "r²SCAN": [4.759, 4.759, 12.996]}, "volume_per_atom_Å3": {"HSE06": 8.46, "DD-r²SCAN": 8.29, "r²SCAN": 8.5}, "bulk_modulus_GPa": {"HSE06": 258, "DD-r²SCAN": 277, "r²SCAN": 255}, "elastic_constants_in_HSE06_GPa": {"C11": 500, "C12": 166, "C13": 121, "C14": 21, "C24": -21, "C33": 503, "C44": 150, "C56": 21, "C66": 167}, "band_gap_eV": {"HSE06": 8.17, "DD-r²SCAN": 10.51, "r²SCAN": 7.15}, "gap_under_pressure_meV_per_GPa": {"HSE06": 51.3, "DD-r²SCAN": 50.2, "r²SCAN": 49.6, "G₀W₀": 56.8}, "dipole_to_add_per_unit_charge_for_the_conduction_band_in_HSE06_eV": [17.6, 17.6, 5.3, 0.0, 0.0, 0.0]}, "states": [{"charge": 1, "net_spin_μB": 0, "structure_in_HSE06": {"point_group_within_0.1_Å": "1", "in_words": "One P has 1 O at 1.81 Å and 4 Al at 2.13 to 2.35 Å, and lies 0.40 Å from a site of O, which in the perfect crystal has 4 neighbours at a mean 1.91 Å. The host's other largest moves are O by 0.61 Å, Al by 0.39 Å, Al by 0.38 Å and Al by 0.31 Å.", "nearest_atoms_Å": ["P 0.00 0.00 0.00", "O -0.47 0.99 -1.44", "Al -1.69 -0.15 1.29", "Al 1.12 -1.73 -0.70", "Al 1.40 1.27 -1.12", "Al 0.93 1.39 1.64"]}, "Bader_charges_and_volumes_in_HSE06": "P -0.88 e and 16.5 Å³; the perfect host's Al +2.59 e and 3.1 Å³; the perfect host's O -1.72 e and 12.0 Å³", "elastic_dipole_eV": {"HSE06": [26.7, 24.1, 27.0, 6.1, -11.4, 0.4], "DD-r²SCAN": [28.3, 25.7, 28.4, 6.6, -12.3, 0.5], "r²SCAN": [26.9, 24.4, 27.3, 6.3, -11.5, 0.3]}, "relaxation_volume_Å3": {"HSE06": 16.2, "DD-r²SCAN": 15.9, "r²SCAN": 16.5}, "relaxation_volume_with_the_Fermi_level_at_the_conduction_band_Å3": {"HSE06": 24.4, "DD-r²SCAN": 24.0, "r²SCAN": 24.4}, "slopes_of_the_formation_energy": {"meV_per_%_of_biaxial_strain": {"(0 0 1)": {"HSE06": -378, "DD-r²SCAN": -403, "r²SCAN": -384}}, "meV_per_%_of_strain_under_uniaxial_stress": {"[1 0 0]": {"HSE06": -138, "DD-r²SCAN": -147, "r²SCAN": -140}, "[0 1 0]": {"HSE06": -107, "DD-r²SCAN": -115, "r²SCAN": -110}, "[1 1 0]": {"HSE06": -152, "DD-r²SCAN": -165, "r²SCAN": -156}}}}, {"charge": 0, "net_spin_μB": 1, "structure_in_HSE06": {"point_group_within_0.04_Å": "2", "in_words": "One P has 4 Al at 2.11 to 2.23 Å, and lies 0.18 Å from a site of O, which in the perfect crystal has 4 neighbours at a mean 1.91 Å. The host's other largest moves are Al by 0.35 Å and Al by 0.35 Å. The largest moments, in μB, are 0.55 on P.", "nearest_atoms_Å": ["P 0.00 0.00 0.00", "Al -1.88 0.00 0.96", "Al 0.94 -1.62 -0.97", "Al 0.97 1.44 -1.40", "Al 0.77 1.56 1.40"]}, "Bader_charges_and_volumes_in_HSE06": "P -1.59 e and 18.9 Å³", "elastic_dipole_eV": {"HSE06": [28.1, 28.0, 23.9, 5.3, -9.1, -0.1], "DD-r²SCAN": [29.7, 29.7, 25.5, 5.7, -9.8, 0.0], "r²SCAN": [28.1, 28.0, 24.0, 5.3, -9.2, -0.1]}, "relaxation_volume_Å3": {"HSE06": 16.5, "DD-r²SCAN": 16.3, "r²SCAN": 16.7}, "slopes_of_the_formation_energy": {"meV_per_%_of_biaxial_strain": {"(0 0 1)": {"HSE06": -445, "DD-r²SCAN": -472, "r²SCAN": -448}}, "meV_per_%_of_strain_under_uniaxial_stress": {"[1 0 0], [0 1 0]": {"HSE06": -147, "DD-r²SCAN": -156, "r²SCAN": -149}, "[1 1 0]": {"HSE06": -174, "DD-r²SCAN": -188, "r²SCAN": -177}}}}, {"charge": -1, "net_spin_μB": 0, "structure_in_HSE06": {"point_group_within_0.1_Å": "2", "in_words": "One P has 4 Al at 2.09 to 2.16 Å, and lies on a site of O, which in the perfect crystal has 4 neighbours at a mean 1.91 Å. The host's other largest moves are Al by 0.30 Å and Al by 0.30 Å.", "nearest_atoms_Å": ["P 0.00 0.00 0.00", "Al 0.91 -1.64 -0.92", "Al -1.88 -0.03 0.92", "Al 0.75 1.45 1.42", "Al 0.88 1.37 -1.42"]}, "Bader_charges_and_volumes_in_HSE06": "P -2.23 e and 20.5 Å³", "elastic_dipole_eV": {"HSE06": [36.7, 34.1, 23.6, 4.0, -6.8, -2.2], "DD-r²SCAN": [38.7, 36.1, 25.3, 4.3, -7.5, -2.3], "r²SCAN": [36.6, 34.0, 23.5, 4.0, -6.9, -2.2]}, "relaxation_volume_Å3": {"HSE06": 19.4, "DD-r²SCAN": 19.2, "r²SCAN": 19.5}, "relaxation_volume_with_the_Fermi_level_at_the_conduction_band_Å3": {"HSE06": 11.2, "DD-r²SCAN": 11.1, "r²SCAN": 11.6}, "slopes_of_the_formation_energy": {"meV_per_%_of_biaxial_strain": {"(0 0 1)": {"HSE06": -595, "DD-r²SCAN": -627, "r²SCAN": -595}}, "meV_per_%_of_strain_under_uniaxial_stress": {"[1 0 0], [0 1 0]": {"HSE06": -218, "DD-r²SCAN": -230, "r²SCAN": -219}, "[1 1 0]": {"HSE06": -189, "DD-r²SCAN": -203, "r²SCAN": -192}}}}], "levels": [{"transition": "(+1/0)", "above_the_valence_band_eV": {"HSE06": 3.68, "DD-r²SCAN": 4.65, "r²SCAN": 2.74}, "growth_of_its_distance_from_the_valence_band_meV_per_GPa": {"HSE06": 2, "DD-r²SCAN": 3, "r²SCAN": 2}, "growth_of_its_distance_from_the_conduction_band_meV_per_GPa": {"HSE06": 49, "DD-r²SCAN": 48, "r²SCAN": 48}}, {"transition": "(0/-1)", "above_the_valence_band_eV": {"HSE06": 4.41, "DD-r²SCAN": 5.63, "r²SCAN": 3.68}, "growth_of_its_distance_from_the_valence_band_meV_per_GPa": {"HSE06": 18, "DD-r²SCAN": 18, "r²SCAN": 18}, "growth_of_its_distance_from_the_conduction_band_meV_per_GPa": {"HSE06": 33, "DD-r²SCAN": 33, "r²SCAN": 32}}], "agreement_of_the_methods": "Each of the defect's volumes and slopes has 3 methods. Of the 18 that aren't close to zero, they agree on every sign, and their range is a median 5% of the largest size. They agree on the order of the charges' volumes.", "series_in_HSE06": {"hydrostatic_pressure": {"volume_change_%": [-1.5, 0.0, 1.5], "pressure_GPa": [3.99, 0.0, -3.74], "band_gap_eV": [8.369, 8.17, 7.973], "charge_+1": {"change_in_formation_energy_meV": [391, 0, -388], "the_same_at_the_conduction_band_meV": [590, 0, -584], "mean_distance_from_P_to_its_1_nearest_O_Å": [1.81, 1.81, 1.809]}, "charge_0": {"change_in_formation_energy_meV": [402, 0, -394], "mean_distance_from_P_to_its_4_nearest_Al_Å": [2.163, 2.174, 2.185]}, "charge_-1": {"change_in_formation_energy_meV": [472, 0, -465], "mean_distance_from_P_to_its_4_nearest_Al_Å": [2.116, 2.127, 2.137]}, "(+1/0)_above_the_valence_band_eV": [3.695, 3.684, 3.677], "(0/-1)_above_the_valence_band_eV": [4.477, 4.408, 4.337]}, "biaxial_strain_on_(0 0 1)": {"strain_%": [-2.0, -1.0, 0.0, 1.0, 2.0], "stress_GPa": [-13.01, -6.29, 0.0, 5.88, 11.37], "volume_change_per_unit_strain": 1.52, "band_gap_eV": [8.594, 8.408, 8.17, 7.843, 7.519], "rise_of_the_valence_top_beyond_its_mean_slope_meV": [222, 88, 0, -2, -6], "charge_+1": {"change_in_formation_energy_meV": [976, 465, 0, -380, -765], "the_same_at_the_conduction_band_meV": [1400, 703, 0, -707, -1416], "mean_distance_from_P_to_its_1_nearest_O_Å": [1.812, 1.811, 1.81, 1.808, 1.805]}, "charge_0": {"change_in_formation_energy_meV": [884, 444, 0, -447, -896], "mean_distance_from_P_to_its_4_nearest_Al_Å": [2.149, 2.161, 2.174, 2.187, 2.202]}, "charge_-1": {"change_in_formation_energy_meV": [974, 509, 0, -593, -1180], "mean_distance_from_P_to_its_4_nearest_Al_Å": [2.104, 2.115, 2.127, 2.139, 2.151]}, "(+1/0)_above_the_valence_band_eV": [3.592, 3.663, 3.684, 3.618, 3.553], "(0/-1)_above_the_valence_band_eV": [4.498, 4.473, 4.408, 4.261, 4.124]}, "uniaxial_stress_along_[1 0 0]_unless_another_is_named": {"strain_%": [-1.0, 0.0, 1.0], "stress_GPa": [-4.3, 0.0, 4.23], "volume_change_per_unit_strain": 0.53, "band_gap_eV": [8.242, 8.17, 8.053], "rise_of_the_valence_top_beyond_its_mean_slope_meV": [40, 0, 0], "charge_+1": {"direction": ["[0 1 0]", null, "[1 1 0]"], "change_in_formation_energy_meV": [146, 0, -153], "the_same_at_the_conduction_band_meV": [218, 0, -270], "mean_distance_from_P_to_its_1_nearest_O_Å": [1.809, 1.81, 1.81]}, "charge_0": {"direction": ["[1 0 0]", null, "[1 1 0]"], "change_in_formation_energy_meV": [148, 0, -175], "mean_distance_from_P_to_its_4_nearest_Al_Å": [2.17, 2.174, 2.18]}, "charge_-1": {"direction": ["[1 1 0]", null, "[1 0 0]"], "change_in_formation_energy_meV": [147, 0, -222], "mean_distance_from_P_to_its_4_nearest_Al_Å": [2.122, 2.127, 2.13]}, "(+1/0)_above_the_valence_band_eV": [3.686, 3.684, 3.662], "(0/-1)_above_the_valence_band_eV": [4.407, 4.408, 4.361]}}, "run_times": ["HSE06 relaxation and search for lower states of the perfect supercell, in the DFT code (190 atoms): 35 s on one H200.", "HSE06 relaxation and search for lower states, in the DFT code, 3 runs (190 atoms): 27 to 30 s each on one H200.", "HSE06 relaxations and searches for lower states under strain of the perfect supercell, in the DFT code (190 atoms): 43 s on one H100.", "HSE06 relaxations and searches for lower states under strain of the perfect supercell, in the DFT code, 4 runs (190 atoms): 38 to 74 s each on one H200.", "HSE06 relaxations and searches for lower states under strain, in the DFT code, 3 runs (190 atoms): 149 to 169 s each on one H200.", "DD-r²SCAN relaxation and search for lower states of the perfect supercell, in the DFT code (190 atoms): 36 s on one H200.", "DD-r²SCAN relaxation and search for lower states, in the DFT code, 3 runs (190 atoms): 33 to 40 s each on one H200.", "r²SCAN relaxation and search for lower states of the perfect supercell, in the DFT code (190 atoms): 118 s on 8 vCPUs (AMD EPYC).", "r²SCAN relaxation and search for lower states, in the DFT code, 3 runs (190 atoms): 113 to 158 s each on 8 vCPUs (AMD EPYC)."]}